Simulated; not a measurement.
{"series": "The 180° wall on (11-20), the Y wall, in LiNbO₃, on its own relaxed lattice, with a defect at (0.25, 0.625, 0.875) of the non-polar parent's rhombohedral cell, in a supercell of 220 sites", "what_changes": "the defect", "about": "These values are gathered from the members' own records, and the series may have further members that aren't given here. A pair of members is compared in the methods that have both. The methods disagree on it if two put it in opposite orders, each by more than any stated margin, and it's otherwise too close to tell if one is within that margin. Signs are counted likewise. A percentage is null where the mean size is within the margin. Agreement between methods doesn't show that they're right.", "quantities": [{"quantity": "the defect's binding energy to the wall, in eV", "methods_and_checks": ["Plane-wave PAW DFT at 0 K in the DFT code. The structures are r²SCAN+rVV10's, and the other methods are single points on those, scaled to their own lattices. No measured binding energy was found. In cells of 1.5 to 2.25 times the area, those of 54 cases in wurtzites changed on average by 7% of their mean size (one more took another form), three in PbTiO₃ by 27% and nine in HfO₂ by 23%."], "members": [{"member": "F in place of O, with a charge of +1", "r²SCAN+rVV10": -0.024, "r²SCAN": -0.023, "PBEsol": -0.021, "LDA": -0.018, "HSE06": -0.02}, {"member": "N in place of O, with a charge of −1", "note": "By symmetry the defect's site is alike in both domains, so the 0.03 eV between them comes from the cell's size, the walls' potential or a missed form.", "r²SCAN+rVV10": 0.186, "r²SCAN": 0.185, "PBEsol": 0.147, "LDA": 0.141, "HSE06": 0.173}, {"member": "a proton bound to O, with a charge of +1", "note": "In 2 of the 6 relaxed structures, which are marked below, a host atom lies over 1 Å from its place in the clean cell, so the defect has changed its form there. Any value that rests on them includes that change.", "r²SCAN+rVV10": 0.06, "r²SCAN": 0.052, "PBEsol": 0.067, "LDA": 0.08, "HSE06": 0.056}, {"member": "a vacancy of O, with a charge of +2", "r²SCAN+rVV10": 0.072, "r²SCAN": 0.07, "PBEsol": 0.062, "LDA": 0.064, "HSE06": 0.072}], "agreement": {"margin": 0.02, "all methods": {"on_each_member's_sign": {"agree": 3, "disagree": 0, "too_close_to_tell": 1}, "on_each_pair's_order": {"agree": 5, "disagree": 0, "too_close_to_tell": 1}}, "r²SCAN against r²SCAN+rVV10": {"on_each_member's_sign": {"agree": 4, "disagree": 0}, "on_each_pair's_order": {"agree": 5, "disagree": 0, "too_close_to_tell": 1}, "mean_difference": -0.0025, "mean_absolute_difference_as_percent_of_the_mean_size": 3.5, "mean_absolute_difference_in_changes_between_members_as_percent_of_their_mean_size": 4.4}, "PBEsol against r²SCAN+rVV10": {"on_each_member's_sign": {"agree": 4, "disagree": 0}, "on_each_pair's_order": {"agree": 5, "disagree": 0, "too_close_to_tell": 1}, "mean_difference": -0.00975, "mean_absolute_difference_as_percent_of_the_mean_size": 17.3, "mean_absolute_difference_in_changes_between_members_as_percent_of_their_mean_size": 23.5}, "LDA against r²SCAN+rVV10": {"on_each_member's_sign": {"agree": 3, "disagree": 0, "too_close_to_tell": 1}, "on_each_pair's_order": {"agree": 5, "disagree": 0, "too_close_to_tell": 1}, "mean_difference": -0.00675, "mean_absolute_difference_as_percent_of_the_mean_size": 23.1, "mean_absolute_difference_in_changes_between_members_as_percent_of_their_mean_size": 32.6}, "HSE06 against r²SCAN+rVV10": {"on_each_member's_sign": {"agree": 3, "disagree": 0, "too_close_to_tell": 1}, "on_each_pair's_order": {"agree": 5, "disagree": 0, "too_close_to_tell": 1}, "mean_difference": -0.00325, "mean_absolute_difference_as_percent_of_the_mean_size": 6.1, "mean_absolute_difference_in_changes_between_members_as_percent_of_their_mean_size": 8.6}}}, {"quantity": "the barrier of the step through the defect, as the mean of its two directions, less the clean wall's, in eV", "methods_and_checks": ["Plane-wave PAW DFT at 0 K in the DFT code. The structures are r²SCAN+rVV10's, and the other methods are single points on those, scaled to their own lattices. These barriers are for a periodic cell, and none has been checked against a measurement. In AlN eight defects' effects on one changed by 100% of their mean size, on average, in a cell of twice the area."], "members": [{"member": "F in place of O, with a charge of +1", "r²SCAN+rVV10": -0.045, "r²SCAN": -0.061, "PBEsol": -0.033, "HSE06": -0.087}, {"member": "N in place of O, with a charge of −1", "note": "By symmetry the defect's site is alike in both domains, so the 0.03 eV between them comes from the cell's size, the walls' potential or a missed form.", "r²SCAN+rVV10": -0.052, "r²SCAN": -0.069, "PBEsol": -0.048, "HSE06": -0.097}, {"member": "a proton bound to O, with a charge of +1", "note": "In 2 of the 6 relaxed structures, which are marked below, a host atom lies over 1 Å from its place in the clean cell, so the defect has changed its form there. Any value that rests on them includes that change.", "r²SCAN+rVV10": -0.092, "r²SCAN": -0.087, "PBEsol": -0.075, "HSE06": -0.081}, {"member": "a vacancy of O, with a charge of +2", "r²SCAN+rVV10": -0.009, "r²SCAN": -0.009, "PBEsol": 0.029, "HSE06": -0.008}], "agreement": {"margin": 0.02, "all methods": {"on_each_member's_sign": {"agree": 3, "disagree": 0, "too_close_to_tell": 1}, "on_each_pair's_order": {"agree": 3, "disagree": 0, "too_close_to_tell": 3}}, "r²SCAN against r²SCAN+rVV10": {"on_each_member's_sign": {"agree": 3, "disagree": 0, "too_close_to_tell": 1}, "on_each_pair's_order": {"agree": 4, "disagree": 0, "too_close_to_tell": 2}, "mean_difference": -0.007, "mean_absolute_difference_as_percent_of_the_mean_size": 19.2, "mean_absolute_difference_in_changes_between_members_as_percent_of_their_mean_size": 32.0}, "PBEsol against r²SCAN+rVV10": {"on_each_member's_sign": {"agree": 3, "disagree": 0, "too_close_to_tell": 1}, "on_each_pair's_order": {"agree": 5, "disagree": 0, "too_close_to_tell": 1}, "mean_difference": 0.0177, "mean_absolute_difference_as_percent_of_the_mean_size": 35.9, "mean_absolute_difference_in_changes_between_members_as_percent_of_their_mean_size": 41.8}, "HSE06 against r²SCAN+rVV10": {"on_each_member's_sign": {"agree": 3, "disagree": 0, "too_close_to_tell": 1}, "on_each_pair's_order": {"agree": 3, "disagree": 0, "too_close_to_tell": 3}, "mean_difference": -0.0188, "mean_absolute_difference_as_percent_of_the_mean_size": 50.0, "mean_absolute_difference_in_changes_between_members_as_percent_of_their_mean_size": 82.4}}}, {"quantity": "the highest climb to pass the defect, in the harder direction, less the clean wall's barrier, in eV", "methods_and_checks": ["Plane-wave PAW DFT at 0 K in the DFT code. The structures are r²SCAN+rVV10's, and the other methods are single points on those, scaled to their own lattices. These barriers are for a periodic cell, and none has been checked against a measurement. In AlN eight defects' effects on one changed by 100% of their mean size, on average, in a cell of twice the area."], "members": [{"member": "F in place of O, with a charge of +1", "r²SCAN+rVV10": 0.074, "r²SCAN": 0.073, "PBEsol": 0.062, "HSE06": 0.064}, {"member": "N in place of O, with a charge of −1", "note": "By symmetry the defect's site is alike in both domains, so the 0.03 eV between them comes from the cell's size, the walls' potential or a missed form.", "r²SCAN+rVV10": 0.219, "r²SCAN": 0.22, "PBEsol": 0.179, "HSE06": 0.21}, {"member": "a proton bound to O, with a charge of +1", "note": "In 2 of the 6 relaxed structures, which are marked below, a host atom lies over 1 Å from its place in the clean cell, so the defect has changed its form there. Any value that rests on them includes that change.", "r²SCAN+rVV10": 0.446, "r²SCAN": 0.42, "PBEsol": 0.493, "HSE06": 0.413}, {"member": "a vacancy of O, with a charge of +2", "r²SCAN+rVV10": 0.092, "r²SCAN": 0.096, "PBEsol": 0.083, "HSE06": 0.107}], "agreement": {"margin": 0.02, "all methods": {"on_each_member's_sign": {"agree": 4, "disagree": 0}, "on_each_pair's_order": {"agree": 5, "disagree": 0, "too_close_to_tell": 1}}, "r²SCAN against r²SCAN+rVV10": {"on_each_member's_sign": {"agree": 4, "disagree": 0}, "on_each_pair's_order": {"agree": 5, "disagree": 0, "too_close_to_tell": 1}, "mean_difference": -0.0055, "mean_absolute_difference_as_percent_of_the_mean_size": 3.9, "mean_absolute_difference_in_changes_between_members_as_percent_of_their_mean_size": 7.4}, "PBEsol against r²SCAN+rVV10": {"on_each_member's_sign": {"agree": 4, "disagree": 0}, "on_each_pair's_order": {"agree": 5, "disagree": 0, "too_close_to_tell": 1}, "mean_difference": -0.0035, "mean_absolute_difference_as_percent_of_the_mean_size": 13.0, "mean_absolute_difference_in_changes_between_members_as_percent_of_their_mean_size": 21.2}, "HSE06 against r²SCAN+rVV10": {"on_each_member's_sign": {"agree": 4, "disagree": 0}, "on_each_pair's_order": {"agree": 5, "disagree": 0, "too_close_to_tell": 1}, "mean_difference": -0.00925, "mean_absolute_difference_as_percent_of_the_mean_size": 8.1, "mean_absolute_difference_in_changes_between_members_as_percent_of_their_mean_size": 11.7}}}]}